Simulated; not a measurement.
{"formula": "LiAcSiO4", "space_group": "Pnma", "property": "Bader charges", "method": {"name": "r²SCAN, with Bader's analysis of the density", "program": "our DFT code", "known_error": "In our tests on over 100 crystals, our DFT code's and VASP's mean charges of an element differed by 0.01 e in the median, and by about 0.3 e at most, in perchlorates, where our DFT code's match a calculation with all the electrons."}, "notes": ["A Bader charge is not an oxidation state: in a salt it's usually smaller, and in an alloy it also counts how the atoms share the space.", "Our own script averages the atoms' charges, and gives any maximum of the density on a bond between two like atoms of a non-metal or metalloid to those atoms.", "The values leave out spin–orbit coupling.", "The remaining notes are on the crystal's structure and ground state.", "The gap in r²SCAN is typically 20 to 30% too narrow, by our tests."], "caution": "The crystal's structure or ground state is in some doubt; see the notes after the results.", "structure": {"cell": {"a": 10.488, "b": 7.342, "c": 4.764}, "sites": [["Li", "4a", 0, 0, 0], ["Ac", "4c", 0.2039, 0.25, 0.3447], ["Si", "4c", 0.4292, 0.25, 0.8345], ["O", "4c", 0.0725, 0.25, 0.8006], ["O", "4c", 0.4409, 0.25, 0.1734], ["O", "8d", 0.15, 0.573, 0.2183]], "relaxed_in": "r²SCAN", "starting_structure": "a guess, made by putting other elements into another crystal's structure, and relaxing or resizing it with learned potentials"}, "values": {"mean_charges_e": {"Li": 0.9, "Ac": 2.37, "Si": 3.29, "O": -1.64}, "mean_basin_volumes_Å3": {"Li": 3.1, "Ac": 21.4, "Si": 2.8, "O": 16.1}}, "ground_state": {"method": "r²SCAN", "program": "our DFT code", "energy_above_hull_meV_per_atom": 27, "magnetic_order": "none"}, "notes_on_the_results": {"notes": ["The remaining notes are on the crystal's structure and ground state.", "The crystal lies 27 meV per atom above another structure of this formula, one from our own calculations in space group Cc."]}, "run_times": {"this_property": ["Our DFT code, r²SCAN single point with Bader charges (28 atoms, 108 k-points): 30 s on 16 vCPUs (Intel Xeon)."]}}